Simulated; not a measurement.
{"series": "Selective deposition: Cu(hfac)₂ [bis(hexafluoroacetylacetonato)copper] on a layer of aniline on each surface", "what_changes": "the surface", "about": "These values are gathered from the members' own records, and the series may have further members that aren't given here. A pair of members is compared in the methods that have both. The methods disagree on it if two put it in opposite orders, each by more than any stated margin, and it's otherwise too close to tell if one is within that margin. Signs are counted likewise. A percentage is null where the mean size is within the margin. Agreement between methods doesn't show that they're right.", "quantities": [{"quantity": "the whole precursor's adsorption energy on the full layer, in eV", "methods_and_checks": ["Plane-wave PAW DFT on slabs in the DFT code. Learned potentials proposed the structures, r²SCAN+rVV10 converged them, and any other method is a single point on those. Energies have no zero-point terms. Each member has the fastest of its searched reactions, by transition-state theory at 250 °C and 10 Pa, so the sort can change along the series. A product can fall back until its by-product leaves, or until a further step uses it up, which is assumed to take a second. An H atom that splits off an arriving molecule on a metal is assumed not to return. The layer is one packing in a small periodic cell, on an ideal slab, and a missing molecule repeats in every cell. A real layer has a range of gaps, and boundaries and dirt, and can spread aside to make room. A co-reactant can also change it, as by hydrolysing a silane's remaining ligands. So these numbers don't say whether a real film grows. No barrier in a layer has been checked against a measurement. Forty cases on layers were searched again, from another seed and with twice the effort. In r²SCAN+rVV10, 76 bound states moved by 0.06 eV on average (5% of the binding), and three were lower by 0.2 to 0.9 eV. 126 reactions' tops moved by 0.15 eV (13% of their mean distance from the gas's level): 12 were lower by 0.2 to 1.3 eV, and 14 higher by 0.2 to 1.0. So the fastest rate at 250 °C moved over a hundredfold on 17 of 75 faces. Both searches share their potentials and their rules for sites, and can miss the same path. These are calculated steps on ideal slabs, and no forecast of whether or where a film grows, even where the methods agree. A rule that we built on such steps called 22 of 50 published cases of selective deposition rightly (44%), where always saying “no selectivity” gets 25."], "members": [{"member": "bare Ru(0001)", "r²SCAN+rVV10": -2.24, "rev-vdW-DF2": -1.96, "optB88-vdW": -2.42}]}, {"quantity": "the energy of the fastest reaction's top on the full layer, from the reactants, in eV", "methods_and_checks": ["Plane-wave PAW DFT on slabs in the DFT code. Learned potentials proposed the structures, r²SCAN+rVV10 converged them, and any other method is a single point on those. Energies have no zero-point terms. Each member has the fastest of its searched reactions, by transition-state theory at 250 °C and 10 Pa, so the sort can change along the series. A product can fall back until its by-product leaves, or until a further step uses it up, which is assumed to take a second. An H atom that splits off an arriving molecule on a metal is assumed not to return. The layer is one packing in a small periodic cell, on an ideal slab, and a missing molecule repeats in every cell. A real layer has a range of gaps, and boundaries and dirt, and can spread aside to make room. A co-reactant can also change it, as by hydrolysing a silane's remaining ligands. So these numbers don't say whether a real film grows. No barrier in a layer has been checked against a measurement. Forty cases on layers were searched again, from another seed and with twice the effort. In r²SCAN+rVV10, 76 bound states moved by 0.06 eV on average (5% of the binding), and three were lower by 0.2 to 0.9 eV. 126 reactions' tops moved by 0.15 eV (13% of their mean distance from the gas's level): 12 were lower by 0.2 to 1.3 eV, and 14 higher by 0.2 to 1.0. So the fastest rate at 250 °C moved over a hundredfold on 17 of 75 faces. Both searches share their potentials and their rules for sites, and can miss the same path. These are calculated steps on ideal slabs, and no forecast of whether or where a film grows, even where the methods agree. A rule that we built on such steps called 22 of 50 published cases of selective deposition rightly (44%), where always saying “no selectivity” gets 25."], "members": [{"member": "bare Ru(0001)", "note": "Cu(hfac)₂ → Cu(hfac)* + hfac*. Its top is a constrained structure, and no saddle.", "r²SCAN+rVV10": -2.52, "rev-vdW-DF2": -2.08, "optB88-vdW": -2.57}]}, {"quantity": "the whole precursor's adsorption energy on the layer with one molecule missing, in eV", "methods_and_checks": ["Plane-wave PAW DFT on slabs in the DFT code. Learned potentials proposed the structures, r²SCAN+rVV10 converged them, and any other method is a single point on those. Energies have no zero-point terms. Each member has the fastest of its searched reactions, by transition-state theory at 250 °C and 10 Pa, so the sort can change along the series. A product can fall back until its by-product leaves, or until a further step uses it up, which is assumed to take a second. An H atom that splits off an arriving molecule on a metal is assumed not to return. The layer is one packing in a small periodic cell, on an ideal slab, and a missing molecule repeats in every cell. A real layer has a range of gaps, and boundaries and dirt, and can spread aside to make room. A co-reactant can also change it, as by hydrolysing a silane's remaining ligands. So these numbers don't say whether a real film grows. No barrier in a layer has been checked against a measurement. Forty cases on layers were searched again, from another seed and with twice the effort. In r²SCAN+rVV10, 76 bound states moved by 0.06 eV on average (5% of the binding), and three were lower by 0.2 to 0.9 eV. 126 reactions' tops moved by 0.15 eV (13% of their mean distance from the gas's level): 12 were lower by 0.2 to 1.3 eV, and 14 higher by 0.2 to 1.0. So the fastest rate at 250 °C moved over a hundredfold on 17 of 75 faces. Both searches share their potentials and their rules for sites, and can miss the same path. These are calculated steps on ideal slabs, and no forecast of whether or where a film grows, even where the methods agree. A rule that we built on such steps called 22 of 50 published cases of selective deposition rightly (44%), where always saying “no selectivity” gets 25."], "members": [{"member": "bare Ru(0001)", "r²SCAN+rVV10": -3.77, "rev-vdW-DF2": -3.22, "optB88-vdW": -3.46}]}]}